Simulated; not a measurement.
{"property": "binding of a point defect to a dislocation", "host": "Nb", "host_structure": "bcc", "dislocation": "1/2⟨111⟩ 71° mixed dislocation", "burgers_vector": "1/2⟨111⟩, 2.83 Å long", "line": "⟨111⟩", "glide_plane": "{110}", "defect": "In in place of Nb", "series": ["Substitutes for Nb, and its vacancy, at the 1/2⟨111⟩ 71° mixed dislocation in Nb, by defect", "In in place of Nb at the dislocations of Nb, by dislocation", "Substitutional In at the 1/2⟨111⟩ 71° mixed dislocation in bcc elements, by host"], "definition": "The defect's energy in the perfect crystal less that at its best place found at the core, each over the same cell without it, so that a positive value means attraction. The defect is defined by the atoms added and removed, and may take any shape.", "cell": "A periodic cell of 414 atoms, 8.5 Å long along the line, has two straight dislocations of opposite sign. Each lies 19 Å from the nearest other, and the cell was strained to cancel its mean normal stresses across the line, which leaves shear stresses of up to 0.2 GPa. One dislocation takes the defect.", "method": "Plane-wave PAW DFT in our DFT code, at 0 K, with no vibrations or spin–orbit coupling. Every run has a cutoff of 330 eV (the middle of its fade, and below the program's default for many elements) and Gaussian smearing of 0.25 eV. PBEsol relaxed the structures, at its own lattice. The values in r²SCAN and RPBE are single points on those, scaled to each one's own volume. Each supercell's energy follows our DFT code's search for lower electronic states, magnetic ones included. The reference is a perfect supercell of 216 atoms with the same length along the line. Forces are under 0.02 eV/Å, with the atoms over 11 Å across the line from the defect held, on a 1×1×2 k-mesh that is shifted by a quarter step. Half-shifted meshes of 2×2×7 and 3×3×7 in the two cells, run from the same moments with no new search, change PBEsol's binding by +0.09 eV, which is added to each method's value. They also decide between places within 0.08 eV.", "search": "At the core the learned potential PET-MAD made 32 relaxations, from unlike sites and from random leaps. DFT relaxed 4 structures: the lowest of those and some sites picked for their strain or bonding. The perfect crystal was searched likewise, with 1 in DFT.", "known_errors": "This kind of calculation narrowly missed its check against measurements. r²SCAN gave 9 of 13 bindings within a factor of 1.5 (median error 18%), while H in Al, N in Fe, O in Ta and Ag in Al were 36 to 70% too weak. Differences between like cases had 13 of 16 signs right, but a median error of 53%, where 50% was allowed. That covers only the hosts Al, Fe, Ni, Cu, Ag, Ta and W. In a test with embedded-atom potentials, this cell bound a vacancy 14% more strongly in W and 15% more strongly in Fe than a cell over twice as wide. In 5 DFT repeats, a line at least half as long again changed the binding by 0.015 eV (3%) on average. In 11 random cases, a search twice as wide and from another seed changed none by over 0.03 eV (3%). On nine bindings in Al, Cu, Mo and W, eight of them in smaller cells, r²SCAN in VASP differed by 0.012 eV (2%) on average, and by at most 0.035 eV (9%). On 27 in Al, Nb and Ta it differed by 0.029 eV (4%) on average, and most for Fe, whose moments differed too: by 0.12 eV (14%) in Ta, and by 0.23 eV in Nb, where our DFT code found no binding. In 58 tests of r²SCAN, PBEsol and RPBE on small cells, these settings gave forces within 0.5% of those at 600 eV with the default cores.", "doubts": ["Some of these results are doubtful; see the notes after them."], "binding_energy_eV": {"PBEsol": 0.02, "r²SCAN": -0.03, "RPBE": 0.07}, "agreement": "At least one is within 0.03 eV of zero, so the sign is unsure. They span 0.10 eV, or 250% of their mean size.", "by_place": {"about": "PBEsol's binding at each unlike place that it relaxed, on the relaxations' mesh, plus the finer meshes' change of the best place's binding. So the other rows can be 0.1 eV off.", "columns": ["x from the core's middle (Å)", "y", "the clean site's volume (% over the crystal's)", "nearest atoms", "binding (eV)"], "rows": [[1.5, 1.9, 10.0, "13 Nb at 2.88–3.48 Å", 0.02], [14.1, 0.1, -0.1, "14 Nb at 2.87–3.27 Å", -0.03, "between the dislocations"], [-4.4, 2.0, 3.4, "14 Nb at 2.86–3.51 Å", -0.07], [1.2, -0.7, -4.1, "12 Nb at 2.70–3.27 Å", -0.22]]}, "structures_in_PBEsol": {"about": "Of the main states. Atoms are given in Å from the guest, with z along the line, and at the core y normal to {110}. The crystal's nearest neighbours are 2.83 Å apart. A Löwdin charge depends on its basis, and suits only a comparison of the two places.", "clean_core": {"atoms_unlike_the_crystal's_by_common_neighbour_analysis_in_2.83_ang_of_line": {"other": 4}}, "at_the_core": {"ang_from_the_core's_middle": 2.4, "side": "away from the extra half-plane (stretched)", "clean_site's_Voronoi_volume_percent_over_the_crystal's": 10.0, "nearest_atoms": "13 Nb at 2.88–3.48 Å", "ang_off_its_site": 0.09, "host_atoms_that_moved_over_0.3_bonds": 0, "Lowdin_charge_e": -0.77, "moment_added_to_the_cell_muB": 0.0, "atoms": ["In 0.00 0.00 0.00", "Nb -1.55 2.25 0.89", "Nb 0.01 -0.03 -2.88", "Nb 1.39 2.34 -0.97", "Nb -0.26 -2.55 1.36", "Nb 0.01 -0.07 2.92", "Nb -0.30 -2.55 -1.49", "Nb 2.97 0.13 1.09", "Nb 2.13 -2.29 -0.63", "Nb 1.32 2.24 1.89", "Nb -1.48 2.18 -1.97", "Nb -3.08 -0.05 -1.19", "Nb 2.95 0.16 -1.77", "Nb -3.06 -0.04 1.67", "Nb -2.65 -2.58 0.42", "Nb 2.14 -2.34 2.22"]}, "in_the_perfect_crystal": {"nearest_atoms": "14 Nb at 2.88–3.26 Å", "ang_off_its_site": 0.0, "host_atoms_that_moved_over_0.3_bonds": 0, "Lowdin_charge_e": -0.76, "moment_added_to_the_cell_muB": 0.0, "atoms": ["In 0.00 0.00 0.00", "Nb 0.00 0.00 -2.88", "Nb 0.00 0.00 2.88", "Nb -1.37 2.38 0.97", "Nb 1.37 -2.38 -0.97", "Nb -2.75 0.00 -0.97", "Nb 2.75 0.00 0.97", "Nb -1.38 -2.38 0.98", "Nb 1.38 2.38 -0.98", "Nb -2.66 0.00 1.88", "Nb 2.66 0.00 -1.88", "Nb -1.33 -2.31 -1.88", "Nb 1.33 2.31 1.88", "Nb -1.33 2.31 -1.88", "Nb 1.33 -2.31 1.88"]}}, "notes_on_the_results": {"doubts": ["The defect is hardly bound or is repelled, so the value is only that of the best place tried, 2 Å from the core's middle, and would tend to zero farther out."]}, "run_times": ["PBEsol relaxation of the host alone in the dipole's cell, with a search for lower electronic states, in our DFT code (414 atoms): 89 s on one H100.", "a search of a defect's sites and shapes, with the learned potential PET-MAD, 2 runs (216 to 414 atoms): 94 to 114 s each on 16 vCPUs (AMD EPYC, AMD EPYC 9755).", "PBEsol relaxation of the defect in the dipole's cell, with a search for lower electronic states, in our DFT code, 4 runs (414 atoms): 81 to 91 s each on one H100.", "PBEsol single point of the host alone in the dipole's cell, on a finer mesh, in our DFT code (414 atoms): 35 s on one H100.", "PBEsol single point of the defect in the dipole's cell, on a finer mesh, in our DFT code (414 atoms): 43 s on one H100.", "r²SCAN single point of the defect in the dipole's cell, with a search for lower electronic states, in our DFT code (414 atoms): 140 s on one H100.", "r²SCAN single point of the host alone in the dipole's cell, with a search for lower electronic states, in our DFT code (414 atoms): 125 s on one H100.", "RPBE single point of the defect in the dipole's cell, with a search for lower electronic states, in our DFT code (414 atoms): 71 s on one H100.", "RPBE single point of the host alone in the dipole's cell, with a search for lower electronic states, in our DFT code (414 atoms): 71 s on one H100.", "PBEsol relaxation of the host alone in the perfect supercell, with a search for lower electronic states, in our DFT code (216 atoms): 707 s on 16 vCPUs (AMD EPYC).", "PBEsol relaxation of the defect in the perfect supercell, with a search for lower electronic states, in our DFT code (216 atoms): 1,381 s on 16 vCPUs (AMD EPYC 9755).", "PBEsol single point of the host alone in the perfect supercell, on a finer mesh, in our DFT code (216 atoms): 22 s on one H200.", "PBEsol single point of the defect in the perfect supercell, on a finer mesh, in our DFT code (216 atoms): 20 s on one H100.", "r²SCAN single point of the defect in the perfect supercell, with a search for lower electronic states, in our DFT code (216 atoms): 41 s on one H100.", "r²SCAN single point of the host alone in the perfect supercell, with a search for lower electronic states, in our DFT code (216 atoms): 1,597 s on 16 vCPUs (AMD EPYC).", "RPBE single point of the defect in the perfect supercell, with a search for lower electronic states, in our DFT code (216 atoms): 25 s on one H100.", "RPBE single point of the host alone in the perfect supercell, with a search for lower electronic states, in our DFT code (216 atoms): 891 s on 16 vCPUs (AMD EPYC)."]}